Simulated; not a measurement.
{"formula": "RbOsF8", "space_group": "P4/nmm", "property": "a calculation that gave no result", "of": {"calculation": "magnetocrystalline anisotropy", "settings": {"functional": "r2SCAN", "self-consistent": false}}, "method": {"name": "magnetocrystalline anisotropy, for the crystal as relaxed in r²SCAN", "program": "dft"}, "notes": ["The remaining notes are on the crystal's structure and ground state.", "The magnetic orders were compared without spin–orbit coupling, which is strong on Os, and can change which is lowest.", "r²SCAN can choose the wrong magnetic order, or give one to a crystal that really has none."], "caution": "The crystal's structure or ground state is in some doubt; see the notes after the results.", "structure": {"origin_choice": 2, "cell": {"a": 7.535, "c": 4.997}, "sites": [["Rb", "2a", 0.75, 0.25, 0], ["Os", "2c", 0.25, 0.25, 0.3843], ["F", "8i", 0.25, 0.036, 0.5833], ["F", "8j", 0.0993, 0.0993, 0.178]], "relaxed_in": "r²SCAN", "starting_structure": "a guess, made by putting other elements into another crystal's structure, and relaxing or resizing it with learned potentials"}, "ground_state": {"method": "r²SCAN", "program": "dft", "energy_above_hull_meV_per_atom": 0, "magnetic_order": "antiferromagnetic"}, "notes_on_the_results": {"notes": ["The anisotropy is not settled, since the spins' response to spin–orbit coupling could not be solved in second variation. Self-consistent runs, which don't need that response, weren't made.", "The remaining notes are on the crystal's structure and ground state.", "Without a U, the gap in r²SCAN of a compound with moments on an open d shell can be several times too narrow."]}, "run_times": {"this_calculation": ["r²SCAN single point with force-theorem magnetic anisotropy, stopped by an error (40 atoms, 3×3×3 k-mesh, spin-polarised): 56 s on 16 vCPUs (Intel Xeon).", "r²SCAN single point (40 atoms, 3×3×3 k-mesh, spin-polarised): 61 s on 16 vCPUs (Intel Xeon).", "pymatgen, Ewald sums of magnetic dipoles: 1 s on 4 vCPUs (Intel Xeon).", "Together these used 31 vCPU-minutes."]}}